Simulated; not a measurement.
{"material": "Cmc2₁ MoP₂(021) on R3m Sb₂TeSe₂(0001)", "family": "metals on semiconductors and insulators", "design": {"substrate": "Sb2TeSe2", "film": "MoP2", "fit": 1}, "method": "One abrupt interface between two stoichiometric slabs in vacuum, at 0 K, with the film strained to the substrate. Indices are on the axes of each space group's standard setting. Each crystal was relaxed beforehand in r²SCAN+rVV10 in VASP. The learned potential PET-MAD ranked its faces and endings, and with D3 chose the arrangement, and but for magnetic metals and some other magnets set the film's thinning and inner displacements and each slab's far face, which DFT holds as they are. r²SCAN+rVV10 in our DFT code (PAW, 480 eV, dipole correction) relaxed up to 6 Å on each side of the interface, and the same atoms of each slab alone, for up to three pairs of endings. The values are those of the pair with the highest work of separation less the cost of its two cuts, which is the potential's less what the bare slabs gain in DFT. Band edges are those of the unstrained bulk crystals in HSE06, plus any spin–orbit shift, lined up by the atoms' potentials in each slab's middle, and followed to the interface along any field there. The spin–orbit shifts of Sb₂TeSe₂ are HSE06's own, on that build. They're how far the whole zone's edges move, against the mean potential, when the coupling is turned on. A bare slab's levels follow its field only until a band edge reaches the Fermi level, but the dipole follows it all the way, as the joined cell's levels do.", "check_against_measurements": {"summary": "The barriers were compared with published measurements on 249 pairs, whatever face was measured and with a pair's two barriers related by its measured gap, and were 0.45 eV off for electrons and 0.53 for holes (root mean square), with the largest misses on wide gaps. Their differences between two substrates under one metal beat predicting none, though for electrons only narrowly without the gaps of over 5 eV, but those between two metals on one substrate didn't: they were 0.44 eV off against 0.38, though 70% of those measured at 0.2 eV or more had the right sign. The works were compared with those of 62 pairs, mostly from liquid drops on ceramics or glass and then raised by 28% (the median by which the solid metals' calculated surface energies exceed their liquids' measured surface tensions), and were 0.76 J/m² too high on average, most of all on nitrides, SiC and diamond, and their differences were worse than predicting none (1.04 against 0.54 J/m²). The dipole is unchecked. Where two metals' barriers were calculated to differ by 0.65 eV or more, the measured difference was typically a third of that, so a ranking of metals is the calculation's, and may not hold in real contacts. The 25 electron barriers that were calculated at 0.6 eV or less, with 1.5 eV or more for holes, were 0.5 eV too low on average. About a fifth of the library was added after this comparison: most of its magnets, ordered alloys and semimetals, every crystal of over 24 atoms, and those with Pr, Nd or a noble gas. Eleven electron barriers with those metals, seven of them Cr's, were then 0.77 eV off, or 0.43 without Cr on BN, which was 2.2 eV too low. Three more were stopped unfinished.", "properties": {"electron barrier": {"bar": "missed, with an error in a change of substrate of 0.63 eV, against a bar of 0.40 and 1.31 for predicting no change", "least_change_taken_as_resolved": "0.65 eV"}, "hole barrier": {"bar": "missed, with an error in a change of substrate of 0.80 eV, against a bar of 0.40 and 1.71 for predicting no change", "least_change_taken_as_resolved": "0.8 eV"}}, "failed": {"a barrier's change between two metals on one substrate": "an error of 0.44 eV, against a bar of 0.40 and 0.38 for predicting no change", "work of separation": "an error in a change of 1.04 J/m², against a bar of 0.45 and 0.54 for predicting no change"}}, "known_limit": "Against measurements of liquid metals on crystals with a gap, this method's works of separation did worse than predicting no change. They are those of ideal, clean faces, and can be many times the measured ones, above all on diamond, SiC and nitrides. Our DFT code often warns that a k-mesh, which is shifted off Γ, lacks the crystal's symmetry. For 107 bulk crystals with that warning, the HSE06 gaps were within 0.1 eV of VASP's. Its effect on the slabs is untested.", "warnings": ["Nothing tests how far the two crystals would react in time, or whether this interface could be grown. Other faces, endings or oxygen contents can give very different values."], "caution": "Some of these results are doubtful; see the notes after them.", "substrate": {"formula": "Sb2TeSe2", "space_group": "R3m", "lattice_lengths_A": [4.113, 4.113, 29.757], "face": "(0001)", "cells_in_the_ending": 1, "outer_planes_before_relaxing": "Te, Sb at 1.8 Å", "on_the_relaxed_bare_face": "each element's outermost atom lies at a depth of 0.0 Å for Te, 1.8 Å for Sb and 3.6 Å for Se", "hse06_gap_eV": 0.33, "r2scan_rvv10_gap_without_spin_orbit_coupling_eV": 0.57, "spin_orbit_coupling_included": true, "bare_ionisation_energy_eV": null, "bare_electron_affinity_eV": null}, "film": {"formula": "MoP2", "space_group": "Cmc2_1", "lattice_lengths_A": [3.156, 11.183, 4.99], "face": "(021)", "cells_in_the_ending": 1, "outer_planes_before_relaxing": "P, Mo at 0.8 Å, Mo at 1.2 Å, P at 1.6 Å", "on_the_relaxed_bare_face": "each element's outermost atom lies at a depth of 0.0 Å for P and 0.8 Å for Mo", "note": "The lattice lengths are the unstrained crystal's, and the bare levels the strained film's.", "bare_work_function_eV": 4.76}, "fit": "5 cells of MoP₂(021) on 8 of Sb₂TeSe₂(0001), with [5-12] along [41-50], in 117.2 Å² and 240 atoms; the film is strained by +4.3% and −4.9% in the plane and +0.6% along its normal", "values": {"electron_barrier_eV": null, "hole_barrier_eV": null, "work_of_separation_J_per_m2": 0.91, "shortest_distance_across_A": 2.76, "interface_dipole_eV": null}, "standard_errors": {"electron_barrier_eV": null, "hole_barrier_eV": null, "interface_dipole_eV": null}, "definitions": {"electron_barrier_eV": "The substrate's conduction edge less the Fermi level.", "hole_barrier_eV": "The Fermi level less the substrate's valence edge.", "work_of_separation_J_per_m2": "The energy to part the interface into two relaxed slabs, with the film still strained.", "shortest_distance_across_A": "The shortest distance between an atom of the substrate and one of the film.", "interface_dipole_eV": "How far joining raises the film's levels against the substrate's, from where a common vacuum level puts them.", "standard_errors": "Rough allowances for tied endings, a field in a slab, charge in r²SCAN's bands or a semimetal's gap on the k-mesh. They aren't statistical, and leave out the method's own error."}, "search": ["the learned potential PET-MAD, with D3's dispersion, relaxed 32 placings, and has a work of separation of 0.81 J/m² for this one", "Sb₂TeSe₂ ends, before relaxing and in one cell of its face, in Te, Sb at 1.8 Å", "MoP₂ ends, before relaxing and in one cell of its face, in P, Mo at 0.8 Å, Mo at 1.2 Å, P at 1.6 Å"], "other_endings": [], "bonding": "shortest distance across 2.76 Å (Mo–Te, the film's atom first); contacts within 1.17 times their covalent radii and 0.7 Å of both atoms' shortest: Mo–Te 5.1 per nm² at 2.76–2.90 Å, P–Te 1.7 per nm² at 2.77–2.78 Å, Mo–Sb 1.7 per nm² at 2.96 Å", "structure": {"cell_A": [[-2.057, 10.687, 0.0], [-10.284, -3.562, 0.0], [0.0, 0.0, 57.6]], "symbols": "Se Sb Se Sb Te Se Sb Se Sb Te Se Sb Se Sb Te Se Sb Se Sb Te Se Sb Se Sb Te Se Sb Se Sb Te Se Sb Se Sb Te Se Sb Se Sb Te Se Sb Se Sb Te Se Sb Se Sb Te Se Sb Se Sb Te Se Sb Se Sb Te Se Sb Se Sb Te Se Sb Se Sb Te Se Sb Se Sb Te Se Sb Se Sb Te Se Sb Se Sb Te Se Sb Se Sb Te Se Sb Se Sb Te Se Sb Se Sb Te Se Sb Se Sb Te Se Sb Se Sb Te Se Sb Se Sb Te Se Sb Se Sb Te P P P Mo Mo P P P P Mo Mo P P P P Mo Mo P P P P Mo Mo P P P P Mo Mo P P P P Mo Mo P P P P Mo Mo P P P P Mo Mo P P P P Mo Mo P P P P Mo Mo P P P P Mo Mo P P P P Mo Mo P P P P Mo Mo P P P P Mo Mo P P P P Mo Mo P P P P Mo Mo P P P P Mo Mo P P P P Mo Mo P P P P Mo Mo P P P P Mo Mo P", "substrate_atoms": 120, "positions_from_the_learned_potential_A": [[-8.22, 2.37, 7.25], [-6.17, 3.56, 8.75], [-6.16, 1.19, 10.58], [-8.23, 2.37, 12.43], [-8.23, 0.0, 14.2], [-6.17, 1.19, 17.18], [-8.23, 2.37, 18.69], [-8.23, 0.0, 20.5], [-6.17, 1.19, 22.35], [-8.23, 2.37, 24.12], [-8.23, 0.0, 27.1], [-6.17, 1.19, 28.61], [-8.28, 2.41, 30.46], [-4.13, 0.01, 31.98], [-5.15, 0.61, 35.77], [-10.28, 5.94, 7.25], [-8.22, 7.12, 8.75], [-8.22, 4.75, 10.58], [-10.28, 5.94, 12.43], [-10.28, 3.56, 14.2], [-8.23, 4.75, 17.18], [-10.28, 5.94, 18.69], [-10.28, 3.56, 20.5], [-8.23, 4.75, 22.35], [-10.28, 5.94, 24.12], [-10.28, 3.56, 27.1], [-8.23, 4.75, 28.61], [-10.26, 5.94, 30.3], [-6.1, 3.21, 34.25], [-8.4, 4.89, 33.99], [-4.11, 2.37, 7.25], [-2.05, 3.56, 8.75], [-2.05, 1.19, 10.58], [-4.11, 2.37, 12.43], [-4.11, 0.0, 14.2], [-2.06, 1.19, 17.18], [-4.11, 2.37, 18.69], [-4.11, 0.0, 20.5], [-2.06, 1.19, 22.35], [-4.11, 2.37, 24.12], [-4.11, 0.0, 27.1], [-2.06, 1.19, 28.61], [-4.13, 2.37, 30.33], [-12.22, 7.06, 32.72], [-2.09, 1.21, 33.92], [-6.17, 5.94, 7.25], [-4.11, 7.12, 8.75], [-4.11, 4.75, 10.58], [-6.17, 5.94, 12.43], [-6.17, 3.56, 14.2], [-4.11, 4.75, 17.18], [-6.17, 5.94, 18.69], [-6.17, 3.56, 20.5], [-4.11, 4.75, 22.35], [-6.17, 5.94, 24.12], [-6.17, 3.56, 27.1], [-4.11, 4.75, 28.61], [-6.24, 5.97, 30.51], [-1.94, 3.52, 32.0], [-3.77, 4.92, 34.66], [-6.17, -1.19, 7.25], [-4.11, -0.0, 8.75], [-6.16, 8.31, 10.58], [-6.17, -1.19, 12.43], [-8.23, 7.12, 14.2], [-6.17, 8.31, 17.18], [-6.17, -1.19, 18.69], [-8.23, 7.12, 20.5], [-6.17, 8.31, 22.35], [-6.17, -1.19, 24.12], [-8.23, 7.12, 27.1], [-6.17, 8.31, 28.61], [-6.17, -1.16, 30.33], [-3.99, 7.07, 32.71], [-6.21, 8.33, 33.92], [-10.28, -1.19, 7.25], [-8.22, -0.0, 8.75], [-8.22, -2.37, 10.58], [-10.28, -1.19, 12.43], [-12.34, 7.12, 14.2], [-8.23, -2.37, 17.18], [-10.28, -1.19, 18.69], [-10.28, -3.56, 20.5], [-8.23, -2.37, 22.35], [-10.28, -1.19, 24.12], [-10.28, -3.56, 27.1], [-8.23, -2.37, 28.61], [-10.35, -1.14, 30.51], [-8.13, 7.04, 32.0], [-8.19, -2.73, 34.67], [-2.05, 5.94, 7.25], [-10.28, 3.56, 8.75], [-10.28, 1.19, 10.58], [-2.06, 5.94, 12.43], [-2.06, 3.56, 14.2], [-10.28, 1.19, 17.18], [-2.06, 5.94, 18.69], [-2.06, 3.56, 20.5], [-10.28, 1.19, 22.35], [-2.06, 5.94, 24.12], [-2.06, 3.56, 27.1], [-10.28, 1.19, 28.61], [-2.05, 5.91, 30.3], [-7.87, 0.14, 34.23], [-10.48, 1.27, 34.0], [-4.11, 9.5, 7.25], [-12.34, 7.12, 8.75], [-2.05, 8.31, 10.58], [-4.11, 9.5, 12.43], [-4.11, 7.12, 14.2], [-2.06, 8.31, 17.18], [-4.11, 9.5, 18.69], [-4.11, 7.12, 20.5], [-2.06, 8.31, 22.35], [-4.11, 9.5, 24.12], [-4.11, 7.12, 27.1], [-2.06, 8.31, 28.61], [-4.24, 9.57, 30.53], [-10.08, 3.45, 32.07], [-2.02, 8.3, 34.5], [-9.6, 5.08, 50.25], [-7.74, 4.0, 50.35], [-12.13, 6.55, 49.06], [-9.78, 7.09, 48.82], [-7.13, 5.55, 48.39], [-9.41, 4.97, 47.59], [-7.12, 3.65, 46.81], [-10.65, 7.59, 46.54], [-9.47, 5.0, 45.45], [-7.08, 5.53, 45.12], [-11.44, 6.14, 44.63], [-6.71, 3.42, 43.87], [-9.75, 7.07, 43.04], [-7.92, 6.0, 42.82], [-6.75, 3.45, 41.72], [-11.35, 6.09, 41.38], [-8.73, 4.57, 40.91], [-9.34, 6.83, 40.11], [-7.02, 5.46, 39.37], [-12.2, 6.56, 39.04], [-9.39, 6.84, 37.91], [-8.6, 4.5, 37.79], [-9.33, -2.66, 37.21], [-6.64, 5.27, 36.5], [-7.95, 7.93, 50.25], [-6.1, 6.85, 50.35], [-8.43, -1.29, 49.06], [-6.08, -0.75, 48.82], [-5.48, 8.4, 48.39], [-7.76, 7.82, 47.59], [-5.48, 6.5, 46.81], [-6.95, -0.25, 46.54], [-7.83, 7.85, 45.45], [-5.44, 8.38, 45.12], [-7.73, -1.7, 44.63], [-5.06, 6.26, 43.87], [-6.04, -0.76, 43.04], [-6.28, 8.85, 42.82], [-5.09, 6.3, 41.71], [-7.66, -1.75, 41.4], [-7.08, 7.41, 40.93], [-5.65, -1.01, 40.19], [-5.38, 8.35, 39.36], [-8.48, -1.28, 39.04], [-5.74, -1.07, 38.05], [-6.97, 7.34, 37.83], [-7.62, 0.16, 37.17], [-5.02, 8.12, 36.5], [-11.24, 2.23, 50.25], [-9.39, 1.15, 50.35], [-3.5, 7.26, 49.06], [-11.43, 4.24, 48.82], [-8.77, 2.7, 48.39], [-11.05, 2.12, 47.59], [-8.77, 0.8, 46.81], [-2.01, 8.3, 46.54], [-11.12, 2.15, 45.45], [-8.73, 2.68, 45.12], [-2.8, 6.85, 44.63], [-8.36, 0.57, 43.87], [-11.39, 4.22, 43.04], [-9.57, 3.15, 42.82], [-8.4, 0.59, 41.71], [-2.71, 6.81, 41.38], [-10.37, 1.73, 40.91], [-10.99, 3.99, 40.07], [-8.65, 2.63, 39.36], [-3.55, 7.3, 39.04], [-11.03, 4.01, 37.86], [-10.24, 1.66, 37.79], [-2.78, 8.74, 37.17], [-8.29, 2.43, 36.4], [-4.25, 0.09, 50.25], [-4.45, 9.7, 50.35], [-6.79, 1.56, 49.06], [-4.44, 2.1, 48.82], [-1.78, 0.57, 48.39], [-4.06, -0.02, 47.59], [-3.83, 9.35, 46.81], [-5.3, 2.6, 46.54], [-4.13, 0.01, 45.45], [-1.74, 0.55, 45.12], [-6.09, 1.15, 44.63], [-3.42, 9.11, 43.87], [-4.4, 2.09, 43.04], [-2.57, 1.02, 42.82], [-3.45, 9.13, 41.71], [-6.01, 1.11, 41.4], [-3.37, -0.41, 40.91], [-3.99, 1.86, 40.19], [-1.68, 0.5, 39.36], [-6.83, 1.58, 39.05], [-3.98, 1.96, 38.05], [-3.33, -0.44, 37.78], [-5.99, 2.98, 37.17], [-1.3, 0.31, 36.5], [-2.6, 2.94, 50.25], [-0.75, 1.87, 50.35], [-5.14, 4.41, 49.06], [-2.79, 4.95, 48.82], [-10.42, -0.15, 48.39], [-2.41, 2.83, 47.59], [-10.42, -2.05, 46.81], [-3.66, 5.45, 46.54], [-2.48, 2.86, 45.45], [-10.37, -0.16, 45.12], [-4.44, 4.0, 44.63], [-10.0, -2.28, 43.87], [-2.75, 4.94, 43.04], [-0.93, 3.87, 42.82], [-10.04, -2.27, 41.71], [-4.36, 3.97, 41.4], [-1.72, 2.44, 40.93], [-2.34, 4.7, 40.11], [-10.29, -0.19, 39.37], [-5.18, 4.44, 39.05], [-2.38, 4.74, 37.91], [-1.61, 2.39, 37.83], [-4.4, 5.87, 37.21], [-9.94, -0.43, 36.5]], "relaxed_positions_A": [[-8.22, 2.37, 7.25], [-6.17, 3.56, 8.75], [-6.16, 1.19, 10.58], [-8.23, 2.37, 12.43], [-8.23, 0.0, 14.2], [-6.17, 1.19, 17.18], [-8.23, 2.37, 18.69], [-8.23, 0.0, 20.5], [-6.17, 1.19, 22.35], [-8.23, 2.37, 24.12], [-8.23, 0.0, 27.1], [-6.17, 1.19, 28.61], [-8.27, 2.4, 30.48], [-4.13, 0.01, 31.92], [-5.12, 0.59, 35.76], [-10.28, 5.94, 7.25], [-8.22, 7.12, 8.75], [-8.22, 4.75, 10.58], [-10.28, 5.94, 12.43], [-10.28, 3.56, 14.2], [-8.23, 4.75, 17.18], [-10.28, 5.94, 18.69], [-10.28, 3.56, 20.5], [-8.23, 4.75, 22.35], [-10.28, 5.94, 24.12], [-10.28, 3.56, 27.1], [-8.23, 4.75, 28.61], [-10.26, 5.98, 30.32], [-6.14, 3.19, 34.19], [-8.49, 4.84, 34.04], [-4.11, 2.37, 7.25], [-2.05, 3.56, 8.75], [-2.05, 1.19, 10.58], [-4.11, 2.37, 12.43], [-4.11, 0.0, 14.2], [-2.06, 1.19, 17.18], [-4.11, 2.37, 18.69], [-4.11, 0.0, 20.5], [-2.06, 1.19, 22.35], [-4.11, 2.37, 24.12], [-4.11, 0.0, 27.1], [-2.06, 1.19, 28.61], [-4.13, 2.34, 30.41], [-12.2, 7.09, 32.74], [-2.01, 1.23, 34.04], [-6.17, 5.94, 7.25], [-4.11, 7.12, 8.75], [-4.11, 4.75, 10.58], [-6.17, 5.94, 12.43], [-6.17, 3.56, 14.2], [-4.11, 4.75, 17.18], [-6.17, 5.94, 18.69], [-6.17, 3.56, 20.5], [-4.11, 4.75, 22.35], [-6.17, 5.94, 24.12], [-6.17, 3.56, 27.1], [-4.11, 4.75, 28.61], [-6.24, 5.91, 30.54], [-1.88, 3.54, 32.03], [-3.78, 4.84, 34.68], [-6.17, -1.19, 7.25], [-4.11, -0.0, 8.75], [-6.16, 8.31, 10.58], [-6.17, -1.19, 12.43], [-8.23, 7.12, 14.2], [-6.17, 8.31, 17.18], [-6.17, -1.19, 18.69], [-8.23, 7.12, 20.5], [-6.17, 8.31, 22.35], [-6.17, -1.19, 24.12], [-8.23, 7.12, 27.1], [-6.17, 8.31, 28.61], [-6.14, -1.15, 30.42], [-4.01, 7.04, 32.74], [-6.18, 8.25, 34.04], [-10.28, -1.19, 7.25], [-8.22, -0.0, 8.75], [-8.22, -2.37, 10.58], [-10.28, -1.19, 12.43], [-12.34, 7.12, 14.2], [-8.23, -2.37, 17.18], [-10.28, -1.19, 18.69], [-10.28, -3.56, 20.5], [-8.23, -2.37, 22.35], [-10.28, -1.19, 24.12], [-10.28, -3.56, 27.1], [-8.23, -2.37, 28.61], [-10.29, -1.12, 30.54], [-8.12, 6.98, 32.03], [-8.13, -2.69, 34.68], [-2.05, 5.94, 7.25], [-10.28, 3.56, 8.75], [-10.28, 1.19, 10.58], [-2.06, 5.94, 12.43], [-2.06, 3.56, 14.2], [-10.28, 1.19, 17.18], [-2.06, 5.94, 18.69], [-2.06, 3.56, 20.5], [-10.28, 1.19, 22.35], [-2.06, 5.94, 24.12], [-2.06, 3.56, 27.1], [-10.28, 1.19, 28.61], [-2.08, 5.89, 30.33], [-7.88, 0.18, 34.19], [-10.49, 1.37, 34.04], [-4.11, 9.5, 7.25], [-12.34, 7.12, 8.75], [-2.05, 8.31, 10.58], [-4.11, 9.5, 12.43], [-4.11, 7.12, 14.2], [-2.06, 8.31, 17.18], [-4.11, 9.5, 18.69], [-4.11, 7.12, 20.5], [-2.06, 8.31, 22.35], [-4.11, 9.5, 24.12], [-4.11, 7.12, 27.1], [-2.06, 8.31, 28.61], [-4.22, 9.56, 30.54], [-10.11, 3.46, 32.04], [-2.0, 8.29, 34.47], [-9.56, 5.06, 50.24], [-7.71, 3.99, 50.34], [-12.1, 6.53, 49.05], [-9.75, 7.07, 48.81], [-7.1, 5.54, 48.38], [-9.37, 4.95, 47.58], [-7.09, 3.64, 46.8], [-10.62, 7.57, 46.53], [-9.44, 4.98, 45.44], [-7.05, 5.52, 45.11], [-11.4, 6.12, 44.62], [-6.68, 3.4, 43.86], [-9.71, 7.06, 43.03], [-7.89, 5.99, 42.81], [-6.72, 3.43, 41.71], [-11.32, 6.07, 41.38], [-8.7, 4.55, 40.89], [-9.33, 6.81, 40.09], [-6.99, 5.44, 39.36], [-12.19, 6.56, 39.03], [-9.37, 6.8, 37.93], [-8.58, 4.48, 37.76], [-9.29, -2.69, 37.18], [-6.6, 5.23, 36.47], [-7.92, 7.91, 50.24], [-6.06, 6.84, 50.34], [-8.4, -1.31, 49.05], [-6.05, -0.77, 48.81], [-5.45, 8.39, 48.38], [-7.73, 7.8, 47.58], [-5.45, 6.49, 46.8], [-6.92, -0.27, 46.53], [-7.8, 7.83, 45.44], [-5.41, 8.37, 45.11], [-7.7, -1.72, 44.62], [-5.03, 6.25, 43.86], [-6.01, -0.78, 43.03], [-6.24, 8.84, 42.81], [-5.07, 6.28, 41.71], [-7.62, -1.77, 41.39], [-7.05, 7.4, 40.91], [-5.64, -1.02, 40.17], [-5.36, 8.32, 39.37], [-8.46, -1.28, 39.03], [-5.69, -1.09, 38.04], [-6.97, 7.3, 37.82], [-7.58, 0.13, 37.14], [-4.95, 8.06, 36.52], [-11.21, 2.21, 50.24], [-9.35, 1.14, 50.34], [-3.46, 7.24, 49.05], [-11.4, 4.22, 48.81], [-8.74, 2.69, 48.38], [-11.02, 2.1, 47.58], [-8.74, 0.79, 46.8], [-1.98, 8.28, 46.53], [-11.09, 2.13, 45.44], [-8.7, 2.67, 45.11], [-2.77, 6.83, 44.62], [-8.32, 0.55, 43.86], [-11.36, 4.21, 43.03], [-9.53, 3.14, 42.81], [-8.37, 0.57, 41.71], [-2.68, 6.79, 41.38], [-10.34, 1.71, 40.89], [-10.98, 3.97, 40.07], [-8.64, 2.63, 39.33], [-3.54, 7.29, 39.03], [-11.01, 3.99, 37.9], [-10.22, 1.65, 37.76], [-2.74, 8.72, 37.13], [-8.24, 2.39, 36.38], [-4.22, 0.07, 50.24], [-4.42, 9.69, 50.34], [-6.75, 1.54, 49.05], [-4.41, 2.08, 48.81], [-1.75, 0.55, 48.38], [-4.03, -0.04, 47.58], [-3.8, 9.34, 46.8], [-5.27, 2.58, 46.53], [-4.1, -0.0, 45.44], [-1.7, 0.53, 45.11], [-6.06, 1.13, 44.62], [-3.39, 9.1, 43.86], [-4.37, 2.07, 43.03], [-2.54, 1.0, 42.81], [-3.43, 9.12, 41.71], [-5.98, 1.09, 41.39], [-3.35, -0.43, 40.89], [-3.99, 1.85, 40.17], [-1.64, 0.5, 39.37], [-6.83, 1.58, 39.02], [-3.94, 1.93, 38.04], [-3.31, -0.45, 37.76], [-5.95, 2.95, 37.14], [-1.22, 0.27, 36.52], [-2.57, 2.92, 50.24], [-0.72, 1.85, 50.34], [-5.11, 4.39, 49.05], [-2.76, 4.93, 48.81], [-10.39, -0.16, 48.38], [-2.38, 2.81, 47.58], [-10.38, -2.06, 46.8], [-3.63, 5.43, 46.53], [-2.45, 2.85, 45.44], [-10.34, -0.18, 45.11], [-4.41, 3.98, 44.62], [-9.97, -2.3, 43.86], [-2.72, 4.92, 43.03], [-0.9, 3.85, 42.81], [-10.02, -2.29, 41.71], [-4.32, 3.95, 41.39], [-1.7, 2.42, 40.91], [-2.33, 4.69, 40.1], [-10.25, -0.21, 39.36], [-5.17, 4.42, 39.03], [-2.34, 4.73, 37.93], [-1.57, 2.4, 37.81], [-4.36, 5.84, 37.18], [-9.87, -0.45, 36.47]], "largest_force_eV_per_A": 0.046}, "notes_on_the_results": {"warnings": ["The slab of Sb₂TeSe₂ carries a field. The values are less sure for that.", "In the slab of Sb₂TeSe₂, the elements' potentials have shifted from the bulk's by amounts that differ by 0.32 eV, and their mean places its edges.", "Alone, the slab of Sb₂TeSe₂ has states deep in its gap, as a face that isn't fully reconstructed does. Its bare levels, the dipole and the work may therefore be far from a real surface's, and so may the line-up where the crystals hardly bond.", "Spin–orbit coupling may close or invert Sb₂TeSe₂'s gap, so its edges may be out by a few tenths of an eV.", "The joined cell has rearranged, moving an atom of Te in Sb₂TeSe₂ by 2.1 Å, and another search could end elsewhere.", "The crystals have begun to react or mix, and the values include that. These atoms have lost at least half of their shortest bonds to their own crystal, and are bonded to the other: 2 Sb of Sb₂TeSe₂ (from Se to Mo).", "The comparison with measurements had no search of the whole zone, and took every spin–orbit shift from r²SCAN, so it doesn't test how the edges of Sb₂TeSe₂ are found here."], "why_null": "Values of bare_ionisation_energy_eV, bare_electron_affinity_eV, electron_barrier_eV, hole_barrier_eV and interface_dipole_eV that aren't known to be sound are left out."}, "run_times": ["structure search with the learned potential PET-MAD and D3 (240 atoms): 499 s on 16 vCPUs (AMD EPYC).", "r²SCAN+rVV10 potentials and edges of a bulk crystal in our DFT code (5 atoms): 6 s on 16 vCPUs (AMD EPYC).", "HSE06 band edges of a bulk crystal in our DFT code (5 atoms): 21 s on 16 vCPUs (Intel Xeon).", "r²SCAN+rVV10 relaxation of a slab in our DFT code, 3 runs (120 to 240 atoms): 150 to 1,351 s each on 16 vCPUs (AMD EPYC).", "r²SCAN+rVV10 single point of a slab in our DFT code (240 atoms): 631 s on 60 vCPUs (AMD EPYC).", "r²SCAN+rVV10 single point of a slab in our DFT code, 2 runs (120 atoms): 130 to 392 s each on 16 vCPUs (AMD EPYC).", "HSE06 band edges of Sb₂TeSe₂, at listed points and over the zone, in our DFT code (5 atoms): 22 s on 16 vCPUs (Intel Xeon).", "HSE06 band edges of Sb₂TeSe₂ over the zone, without and with spin–orbit coupling, each started from r²SCAN, in our DFT code (5 atoms): 251 s on 16 vCPUs (Intel Xeon)."]}